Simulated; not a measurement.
{"formula": "NaGd(SeO4)2", "space_group": "P-1", "property": "orbital make-up of the electronic states", "method": {"name": "r²SCAN, with Löwdin's projections of the states", "program": "our DFT code", "known_error": "In our tests on 61 crystals, our DFT code and VASP agreed within 0.05 eV on a centre and 1 point on a share nine times in ten, but another choice of orbitals often changes a share by 10 to 60% of itself, and typically moves a centre by 0.1 eV, or by 0.3 for an early metal's d and 0.7 for a metal's p."}, "notes": ["Our DFT code projects the states on free atoms' orbitals, made orthogonal by Löwdin's method, and our own script averages over energy, so counts and shares are approximate.", "A shell's centre is the mean energy of the middle 80% of its filled states, over all its element's atoms, and its marks are the means around their 10% and 90% points. Its count includes its share of the bonds, so a formally empty shell has one too.", "What a shell has below the lowest energy that is counted, as in the 2s bands of N, O and F, is left out, so its count can be short.", "r²SCAN puts Gd's filled 4f states about 3 eV too high, and its empty ones too low.", "Energies are from the valence-band top, and states are counted down to −12 eV. A shell may have gaps between its marks, so its centre is a mean and needn't be a level. Weight in a distant band can pull a mark far out, and the centre too.", "The shares of the highest filled and the lowest empty state are means over any states that are degenerate with them. Those within 0.3 eV can differ, since a flatter band nearby can outweigh that state.", "The rest of the states lies in shells that aren't named, such as most elements' outer s, or in no orbital, as between the atoms. At the lowest empty state it is so large that the named shells are a poor description. Most metals' empty p shells aren't projected on, so their neighbours' counts and shares take in part of that weight.", "The d shell of Gd is wide enough to take in part of the neighbours' states, so its weight in the filled states can be too high.", "These states are calculated without spin–orbit coupling, which would split Gd 4f and Se 4p.", "The remaining notes are on the crystal's structure and ground state.", "The gap in r²SCAN is typically 20 to 30% too narrow, by our tests.", "r²SCAN can choose the wrong magnetic order, or give one to a crystal that really has none."], "caution": "The crystal's structure or ground state is in some doubt; see the notes after the results.", "structure": {"cell": {"a": 6.567, "b": 6.985, "c": 7.245, "alpha": 80.31, "beta": 83.49, "gamma": 89.48}, "sites": [["Na", "2i", 0.072, 0.1901, 0.2262], ["Gd", "2i", 0.3499, 0.6917, 0.3073], ["Se", "2i", 0.133, 0.3123, 0.7174], ["Se", "2i", 0.4301, 0.7834, 0.7907], ["O", "2i", 0.0085, 0.8549, 0.3452], ["O", "2i", 0.0362, 0.5135, 0.2706], ["O", "2i", 0.2469, 0.2382, 0.9043], ["O", "2i", 0.2841, 0.7852, 0.6206], ["O", "2i", 0.2787, 0.7895, 0.9865], ["O", "2i", 0.3288, 0.3851, 0.5537], ["O", "2i", 0.4115, 0.0292, 0.2595], ["O", "2i", 0.4291, 0.4112, 0.1838]], "relaxed_in": "r²SCAN", "starting_structure": "a guess, made by putting other elements into another crystal's structure, and relaxing or resizing it with learned potentials"}, "values": {"filled_shells": {"Gd 5d": {"electrons_per_atom": 1.1, "centre_eV": -3.24, "lower_mark_eV": -6.8, "upper_mark_eV": -1.0}, "Gd 4f": {"electrons_per_atom": 7.1, "centre_eV": -2.57, "lower_mark_eV": -2.8, "upper_mark_eV": -2.1}, "Se 4p": {"electrons_per_atom": 1.4, "centre_eV": -5.33, "lower_mark_eV": -5.9, "upper_mark_eV": -3.8}, "O 2p": {"electrons_per_atom": 4.9, "centre_eV": -2.19, "lower_mark_eV": -5.8, "upper_mark_eV": -0.4}}, "shares_within_0.3_eV_of_the_valence_band_top_percent": {"O 2p": 97, "Gd 4f": 1, "Gd 5d": 1, "the rest": 1}, "shares_within_0.3_eV_of_the_conduction_band_bottom_percent": {"Gd 4f": 96, "O 2p": 2, "the rest": 2}, "shares_of_the_highest_filled_state_percent": {"O 2p": 99, "the rest": 1}, "shares_of_the_lowest_empty_state_percent": {"O 2p": 29, "Gd 5d": 1, "the rest": 70}, "other_spins_edge_below_the_valence_band_top_eV": 0.01, "other_spins_edge_above_the_conduction_band_bottom_eV": 0.04, "top_and_bottom_have_opposite_spins": false}, "ground_state": {"method": "r²SCAN", "program": "our DFT code", "energy_above_hull_meV_per_atom": 0, "magnetic_order": "ferromagnetic", "kind_of_order_is_decided_in_this_method": false}, "notes_on_the_results": {"notes": ["The remaining notes are on the crystal's structure and ground state.", "The magnetic order is undecided, since the lowest states are too close to rank with confidence."]}, "run_times": {"this_property": ["Our DFT code, r²SCAN single point with density of states (24 atoms, 4×4×4 k-mesh, 576-point k-mesh for the density of states, spin-polarised): 4.0 min on 16 vCPUs (Intel Xeon)."]}}